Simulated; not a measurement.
{"formula": "Au5Ge2Te7", "space_group": "C2", "property": "orbital make-up of the electronic states", "method": {"name": "r²SCAN+rVV10, with Löwdin's projections of the states", "program": "our DFT code", "known_error": "In our tests on 61 crystals, our DFT code and VASP agreed within 0.05 eV on a centre and 1 point on a share nine times in ten, but another choice of orbitals often changes a share by 10 to 60% of itself, and typically moves a centre by 0.1 eV, or by 0.3 for an early metal's d and 0.7 for a metal's p."}, "notes": ["Our DFT code projects the states on free atoms' orbitals, made orthogonal by Löwdin's method, and our own script averages over energy, so counts and shares are approximate.", "A shell's centre is the mean energy of the middle 80% of its filled states, over all its element's atoms, and its marks are the means around their 10% and 90% points. Its count includes its share of the bonds, so a formally empty shell has one too.", "Energies are from the Fermi level, and states are counted down to −12 eV, or −17 for Ge 4s, Ge 4p, Te 5s and Te 5p. A shell may have gaps between its marks, so its centre is a mean and needn't be a level. Weight in a distant band can pull a mark far out, and the centre too.", "Densities of states are of both spins, and are converged to about 5%, except beside narrow peaks and in dips. Those at the Fermi level are averaged over about 0.1 eV, so beside a steep edge they take in its tail.", "The rest of the states lies in shells that aren't named, such as most elements' outer s, or in no orbital, as between the atoms. Most metals' empty p shells aren't projected on, so their neighbours' counts and shares take in part of that weight.", "These states are calculated without spin–orbit coupling, which would split Au 5d and Te 5p."], "values": {"filled_shells": {"Au 5d": {"electrons_per_atom": 9.7, "centre_eV": -4.24, "lower_mark_eV": -5.4, "upper_mark_eV": -2.1}, "Ge 4s": {"electrons_per_atom": 1.5, "centre_eV": -9.38, "lower_mark_eV": -13.1, "upper_mark_eV": -4.5}, "Ge 4p": {"electrons_per_atom": 2.4, "centre_eV": null, "lower_mark_eV": null, "upper_mark_eV": -1.6}, "Te 5s": {"electrons_per_atom": 1.8, "centre_eV": -11.87, "lower_mark_eV": -13.0, "upper_mark_eV": -5.8}, "Te 5p": {"electrons_per_atom": 4.3, "centre_eV": -3.48, "lower_mark_eV": -6.1, "upper_mark_eV": -0.7}}, "states_at_the_fermi_level_per_eV_per_atom": 0.27, "mean_states_per_eV_per_atom_in_ranges_from_the_fermi_level": {"−1.5 to 0 eV": 0.54, "−0.3 to 0 eV": 0.39, "0 to 0.3 eV": 0.2, "0 to 1.5 eV": 0.24}, "shares_at_the_fermi_level_percent": {"Te 5p": 67, "Au 5d": 22, "Ge 4p": 3, "Ge 4s": 1, "Te 5s": 1, "the rest": 5}, "states_at_the_fermi_level_per_eV_per_atom_of_its_element": {"Au 5d": 0.17, "Ge 4s": 0.019, "Ge 4p": 0.059, "Te 5s": 0.005, "Te 5p": 0.36}}, "structure": {"cell": {"a": 13.766, "b": 6.241, "c": 9.811, "beta": 98.51}, "sites": [["Au", "2a", 0, 0, 0], ["Au", "4c", 0.1406, 0.0358, 0.4342], ["Au", "4c", 0.206, 0.5251, 0.1407], ["Ge", "4c", 0.0735, 0.5096, 0.7157], ["Te", "2b", 0, 0.7635, 0.5], ["Te", "4c", 0.0668, 0.267, 0.2122], ["Te", "4c", 0.1456, 0.7686, 0.919], ["Te", "4c", 0.2188, 0.2792, 0.6469]], "relaxed_in": "r²SCAN+rVV10", "starting_structure": "a guess, made by putting other elements into a known structure and scaling its cell"}, "ground_state": {"method": "r²SCAN+rVV10", "program": "our DFT code", "energy_above_hull_meV_per_atom": 84, "magnetic_order": "none"}, "notes_on_the_results": {"notes": ["Part of Ge 4p lies far down, among the s bands, which pull its lower mark down to −11.9 eV, and can pull its centre too, which comes out at −4.76 eV, so neither is given as a value.", "Within 1.5 eV of the Fermi level the density of states, per eV and atom and averaged over about 0.1 eV, is highest (0.74) at the lower end of that range. Within 1.5 eV of the Fermi level it is lowest (0.000) at the upper end of that range."]}, "run_times": {"this_property": ["Our DFT code, r²SCAN+rVV10 single point with density of states (14 atoms, 144 k-points, 1,008-point k-mesh for the density of states): 1.9 min on 16 vCPUs (AMD EPYC)."]}}